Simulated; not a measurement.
{"formula": "YCu2GaGe", "space_group": "P4/nmm", "property": "plasma frequency and Fermi velocity", "method": {"name": "r²SCAN", "program": "The DFT code and BoltzTraP2 26.3.1", "known_error": "In our tests on 28 metals, its plasma frequencies missed the measured ones by 13% in the median and were mostly too high, most of all in the magnets Fe and FeSn, at 1.7 and 2.6 times the measured."}, "notes": ["BoltzTraP2 interpolated the bands from 315 irreducible k-points. The sums over the Fermi surface are at 300 K, without spin–orbit coupling. The plasma frequency is Drude's, unscreened. All electrons are taken to have one mean free path λ, which isn't calculated. Correlations that make electrons heavier are left out."], "values": {"plasma_frequency_eV": 5.44, "rms_fermi_velocity_1e5_m_per_s": 7.87, "resistivity_times_mean_free_path_1e-16_ohm_m2": 13.8, "lowest_plasma_frequency_eV": 5.09, "highest_plasma_frequency_eV": 5.6, "resistivity_times_mean_free_path_along_best_axis_1e-16_ohm_m2": 12.7, "resistivity_times_mean_free_path_along_worst_axis_1e-16_ohm_m2": 16.7}, "structure": {"origin_choice": 2, "cell": {"a": 4.036, "c": 10.206}, "sites": [["Y", "2c", 0.25, 0.25, 0.2437], ["Cu", "2a", 0.75, 0.25, 0], ["Cu", "2c", 0.25, 0.25, 0.6364], ["Ga", "2b", 0.75, 0.25, 0.5], ["Ge", "2c", 0.25, 0.25, 0.8659]], "relaxed_in": "r²SCAN", "starting_structure": "a guess, made by putting other elements into another crystal's structure, and relaxing or resizing it with learned potentials"}, "ground_state": {"method": "r²SCAN", "program": "dft", "energy_above_hull_meV_per_atom": 0, "magnetic_order": "none"}, "notes_on_the_results": {"notes": ["The plasma frequency is 5.60 eV in the ab plane and 5.09 along c, with a root mean square of 5.44. On their own k-mesh, these sums have 0.30 states per eV and atom at the Fermi level.", "The resistivity times λ is 12.7 × 10⁻¹⁶ Ω m² in the ab plane and 16.7 along c, with a harmonic mean of 13.8."]}, "run_times": {"this_property": ["r²SCAN single point with band energies (10 atoms, 256 k-points, bands at 56 k-points): 16 s on 4 vCPUs (AMD EPYC).", "r²SCAN single point with band energies, 4 runs (10 atoms, 256 k-points): from 9 s (bands at 135 k-points) to 18 s (bands at 320 k-points) on 16 vCPUs (AMD EPYC), summing to 56 s.", "BoltzTraP2, band interpolation and Boltzmann transport, 3 runs (10 atoms, 5 bands): from 10 s (56 irreducible k-points) to 16 s (315 irreducible k-points) on 4 vCPUs (AMD EPYC), summing to 37 s.", "Together these used 18 vCPU-minutes."]}}